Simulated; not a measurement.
{"material": "Fm-3m Ag(100) on P-4m2 InGaSb₂(001) [zincblende (100)]", "family": "metals on semiconductors and insulators", "design": {"substrate": "InGaSb2", "film": "Ag", "fit": 1}, "method": "One abrupt interface between two stoichiometric slabs in vacuum, at 0 K, with the film strained to the substrate. Indices are on the axes of each space group's standard setting. Each crystal was relaxed beforehand in r²SCAN+rVV10 in VASP. The learned potential PET-MAD ranked its faces and endings, and with D3 chose the arrangement, and but for magnetic metals and some other magnets set the film's thinning and inner displacements and each slab's far face, which DFT holds as they are. r²SCAN+rVV10 in our DFT code (PAW, 480 eV, dipole correction) relaxed up to 6 Å on each side of the interface, and the same atoms of each slab alone, for up to three pairs of endings. The values are those of the pair with the highest work of separation less the cost of its two cuts, which is the potential's less what the bare slabs gain in DFT. Band edges are those of the unstrained bulk crystals in HSE06, plus any spin–orbit shift from r²SCAN in VASP, lined up by the atoms' potentials in each slab's middle, and followed to the interface along any field there.", "check_against_measurements": {"summary": "The barriers were compared with published measurements on 249 pairs, whatever face was measured and with a pair's two barriers related by its measured gap, and were 0.45 eV off for electrons and 0.53 for holes (root mean square), with the largest misses on wide gaps. Their differences between two substrates under one metal beat predicting none, though for electrons only narrowly without the gaps of over 5 eV, but those between two metals on one substrate didn't: they were 0.44 eV off against 0.38, though 70% of those measured at 0.2 eV or more had the right sign. The works were compared with those of 62 pairs, mostly from liquid drops on ceramics or glass and then raised by 28% (the median by which the solid metals' calculated surface energies exceed their liquids' measured surface tensions), and were 0.76 J/m² too high on average, most of all on nitrides, SiC and diamond, and their differences were worse than predicting none (1.04 against 0.54 J/m²). The dipole is unchecked. Where two metals' barriers were calculated to differ by 0.65 eV or more, the measured difference was typically a third of that, so a ranking of metals is the calculation's, and may not hold in real contacts. The 25 electron barriers that were calculated at 0.6 eV or less, with 1.5 eV or more for holes, were 0.5 eV too low on average. About a fifth of the library was added after this comparison: most of its magnets, ordered alloys and semimetals, every crystal of over 24 atoms, and those with Pr, Nd or a noble gas. Eleven electron barriers with those metals, seven of them Cr's, were then 0.77 eV off, or 0.43 without Cr on BN, which was 2.2 eV too low. Three more were stopped unfinished.", "properties": {"electron barrier": {"bar": "missed, with an error in a change of substrate of 0.63 eV, against a bar of 0.40 and 1.31 for predicting no change", "least_change_taken_as_resolved": "0.65 eV"}, "hole barrier": {"bar": "missed, with an error in a change of substrate of 0.80 eV, against a bar of 0.40 and 1.71 for predicting no change", "least_change_taken_as_resolved": "0.8 eV"}}, "failed": {"a barrier's change between two metals on one substrate": "an error of 0.44 eV, against a bar of 0.40 and 0.38 for predicting no change", "work of separation": "an error in a change of 1.04 J/m², against a bar of 0.45 and 0.54 for predicting no change"}}, "warnings": ["Under this face, InGaSb₂'s ordered cell has planes with unlike shares of In and Ga, where a random alloy's are alike. So its bare levels and the values belong to this ordering and ending, and needn't be the alloy's.", "InGaSb₂ is a small ordered cell, which stands for a crystal whose mixed atoms are usually disordered. Its gap and band edges may differ from a random one's by a few tenths of an eV.", "Nothing tests how far the two crystals would react in time, or whether this interface could be grown. Other faces, endings or oxygen contents can give very different values."], "caution": "Some of these results are doubtful; see the notes after them.", "substrate": {"formula": "InGaSb2", "space_group": "P-4m2", "lattice_lengths_A": [4.445, 4.445, 6.388], "face": "(001)", "cells_in_the_ending": 2, "outer_planes_before_relaxing": "In, Sb₂ at 1.7 Å", "on_the_relaxed_bare_face": "each element's outermost atom lies at a depth of 0.0 Å for In, 0.3 Å for Sb and 1.9 Å for Ga", "hse06_gap_eV": 0.11, "r2scan_rvv10_gap_without_spin_orbit_coupling_eV": 0.06, "spin_orbit_coupling_included": true, "bare_ionisation_energy_eV": 4.11, "bare_electron_affinity_eV": 4.0}, "film": {"formula": "Ag", "space_group": "Fm-3m", "lattice_lengths_A": [4.083, 4.083, 4.083], "face": "(100)", "cells_in_the_ending": 1, "outer_planes_before_relaxing": "Ag, Ag at 2.0 Å", "note": "The lattice lengths are the unstrained crystal's, and the bare levels the strained film's.", "bare_work_function_eV": 4.27}, "fit": "5 cells of Ag(100) on 2 of InGaSb₂(001), with [031] along [110], in 39.5 Å² and 62 atoms; the film is strained by −2.6% and −2.6% in the plane and +3.5% along its normal", "values": {"electron_barrier_eV": 0.11, "hole_barrier_eV": 0.01, "work_of_separation_J_per_m2": 1.19, "shortest_distance_across_A": 2.8, "interface_dipole_eV": 0.17}, "standard_errors": {"work_of_separation_J_per_m2": 0.02, "electron_barrier_eV": 0.2, "hole_barrier_eV": 0.2, "interface_dipole_eV": 0.23, "shortest_distance_across_A": 0.06}, "definitions": {"electron_barrier_eV": "The substrate's conduction edge less the Fermi level.", "hole_barrier_eV": "The Fermi level less the substrate's valence edge.", "work_of_separation_J_per_m2": "The energy to part the interface into two relaxed slabs, with the film still strained.", "shortest_distance_across_A": "The shortest distance between an atom of the substrate and one of the film.", "interface_dipole_eV": "How far joining raises the film's levels against the substrate's, from where a common vacuum level puts them.", "standard_errors": "Rough allowances for tied endings, a field in a slab, charge in r²SCAN's bands or a semimetal's gap on the k-mesh. They aren't statistical, and leave out the method's own error."}, "search": ["the learned potential PET-MAD, with D3's dispersion, relaxed 32 placings of 2 pairs of endings, and has a work of separation of 1.28 J/m² for this one", "InGaSb₂(001) is made neutral by a partly filled outer plane, and ends, before relaxing and in 2 cells of its face, in In, Sb₂ at 1.7 Å", "InGaSb₂'s indices are on its ordered cell's axes, and its (001) is the (100) face of its parent zincblende"], "other_endings": ["in the same DFT with InGaSb₂ ending in Ga, Sb₂ at 1.5 Å, which ranks 0.00 J/m² behind: electron barrier 0.09 eV, hole barrier 0.03 eV, dipole −0.07 eV and work of separation 1.15 J/m², with a bare ionisation energy of 4.37 eV for InGaSb₂ and Ag–Ga nearest across (its joined cell's furthest atom, of Ga, moved 0.78 Å; less sure, for charge in r²SCAN's own bands and a rearranged bare slab)", "another pair of endings ties with the first, in this ranking or in the potential's alone, so its values could have come first"], "bonding": "shortest distance across 2.80 Å (Ag–In, the film's atom first); contacts within 1.17 times their covalent radii and 0.7 Å of both atoms' shortest: Ag–In 10.1 per nm² at 2.80–2.93 Å, Ag–Sb 15.2 per nm² at 2.84–3.19 Å", "structure": {"cell_A": [[4.445, 4.445, 0.0], [-4.445, 4.445, 0.0], [0.0, 0.0, 50.4]], "symbols": "In Sb Sb Ga Ga Sb Sb In In Sb Sb Ga Ga Sb Sb In In Sb Sb Ga Ga Sb Sb In In Sb Sb Ga Ga Sb Sb In Ag Ag Ag Ag Ag Ag Ag Ag Ag Ag Ag Ag Ag Ag Ag Ag Ag Ag Ag Ag Ag Ag Ag Ag Ag Ag Ag Ag Ag Ag", "substrate_atoms": 32, "positions_from_the_learned_potential_A": [[-0.0, 0.01, 7.47], [-0.0, 6.23, 7.62], [-0.0, 2.68, 7.62], [2.22, 2.23, 9.17], [-2.23, 2.23, 9.17], [2.25, 4.45, 10.69], [-2.24, 4.45, 10.69], [0.0, 0.0, 12.39], [0.0, 4.44, 12.39], [0.0, 6.67, 14.1], [0.0, 2.22, 14.1], [2.22, 2.22, 15.59], [-2.22, 2.22, 15.59], [2.22, 4.44, 17.07], [-2.22, 4.44, 17.07], [0.0, 0.0, 18.78], [0.0, 4.44, 18.78], [0.0, 6.67, 20.49], [0.0, 2.22, 20.49], [2.22, 2.22, 21.97], [-2.22, 2.22, 21.97], [2.22, 4.44, 23.46], [-2.22, 4.44, 23.46], [0.0, 0.0, 25.17], [0.0, 4.44, 25.17], [0.01, 6.64, 26.88], [-0.03, 2.25, 26.88], [-2.22, 6.66, 28.33], [2.19, 6.68, 28.43], [2.66, 4.43, 29.85], [-2.71, 4.53, 29.97], [-0.03, 3.65, 30.39], [2.49, 2.74, 42.93], [1.6, 4.52, 40.84], [2.49, 2.74, 38.72], [1.6, 4.53, 36.61], [2.5, 2.74, 34.51], [1.64, 4.54, 32.48], [0.71, 6.3, 42.93], [-0.18, 8.07, 40.84], [0.71, 6.3, 38.72], [-0.18, 8.07, 36.62], [0.7, 6.32, 34.47], [-0.17, 8.07, 32.26], [-2.85, 4.52, 42.93], [0.71, 1.85, 40.84], [-2.84, 4.52, 38.72], [0.72, 1.86, 36.62], [-2.86, 4.52, 34.51], [0.7, 1.82, 32.39], [-0.18, 3.63, 42.93], [-1.07, 5.41, 40.84], [-0.17, 3.63, 38.72], [-1.06, 5.41, 36.61], [-0.17, 3.63, 34.51], [-1.09, 5.44, 32.4], [3.38, 5.41, 42.93], [-1.96, 2.74, 40.84], [3.38, 5.41, 38.72], [-1.96, 2.74, 36.61], [3.39, 5.41, 34.52], [-1.96, 2.72, 32.39]], "relaxed_positions_A": [[-0.0, 0.01, 7.47], [-0.0, 6.23, 7.62], [-0.0, 2.68, 7.62], [2.22, 2.23, 9.17], [-2.23, 2.23, 9.17], [2.25, 4.45, 10.69], [-2.24, 4.45, 10.69], [0.0, 0.0, 12.39], [0.0, 4.44, 12.39], [0.0, 6.67, 14.1], [0.0, 2.22, 14.1], [2.22, 2.22, 15.59], [-2.22, 2.22, 15.59], [2.22, 4.44, 17.07], [-2.22, 4.44, 17.07], [0.0, 0.0, 18.78], [0.0, 4.44, 18.78], [0.0, 6.67, 20.49], [0.0, 2.22, 20.49], [2.22, 2.22, 21.97], [-2.22, 2.22, 21.97], [2.22, 4.44, 23.46], [-2.22, 4.44, 23.46], [0.0, 0.0, 25.17], [0.0, 4.44, 25.17], [-0.0, 6.64, 26.86], [-0.03, 2.25, 26.87], [-2.22, 6.67, 28.33], [2.18, 6.7, 28.4], [2.64, 4.45, 29.83], [-2.7, 4.53, 29.96], [-0.03, 3.62, 30.42], [2.49, 2.74, 42.95], [1.6, 4.52, 40.87], [2.49, 2.74, 38.75], [1.6, 4.53, 36.63], [2.51, 2.74, 34.52], [1.65, 4.54, 32.49], [0.71, 6.3, 42.95], [-0.18, 8.07, 40.87], [0.72, 6.3, 38.75], [-0.17, 8.07, 36.65], [0.71, 6.32, 34.49], [-0.16, 8.05, 32.27], [-2.84, 4.52, 42.95], [0.71, 1.85, 40.87], [-2.84, 4.52, 38.75], [0.72, 1.86, 36.65], [-2.85, 4.52, 34.53], [0.7, 1.82, 32.43], [-0.18, 3.63, 42.95], [-1.07, 5.41, 40.87], [-0.17, 3.63, 38.75], [-1.06, 5.41, 36.64], [-0.17, 3.63, 34.52], [-1.07, 5.44, 32.42], [3.38, 5.41, 42.95], [-1.96, 2.74, 40.87], [3.38, 5.41, 38.75], [-1.95, 2.75, 36.63], [3.39, 5.4, 34.54], [-1.96, 2.74, 32.43]], "largest_force_eV_per_A": 0.022}, "notes_on_the_results": {"known_limit": "Against measurements of liquid metals on crystals with a gap, this method's works of separation did worse than predicting no change. They are those of ideal, clean faces, and can be many times the measured ones, above all on diamond, SiC and nitrides. ", "warnings": ["InGaSb₂'s bare levels, and so the dipole, are those of its partly filled plane, and may be far from a real surface's. So may the line-up, where the crystals hardly bond.", "r²SCAN inverts InGaSb₂'s bands, at least with spin–orbit coupling, so its shifts are those of its p and s levels at Γ, which were told apart once beforehand. Its edges are less sure for that.", "The Fermi level has reached r²SCAN's own conduction band, whose carriers hold it back, so the barriers are less sure. The edges are read just behind the relaxed atoms.", "The joined cell has rearranged, moving an atom of In in InGaSb₂ by 1.4 Å, and another search could end elsewhere.", "Alone, the slab of InGaSb₂ has rearranged, moving an atom of In by 1.3 Å. Its bare levels are that slab's, and the work is measured against it."]}, "run_times": ["structure search with the learned potential PET-MAD and D3 (62 atoms): 119 s on 16 vCPUs (AMD EPYC).", "r²SCAN+rVV10 potentials and edges of a bulk crystal in our DFT code (4 atoms): 4 s on 16 vCPUs (AMD EPYC).", "HSE06 band edges of a bulk crystal in our DFT code (4 atoms): 6 s on 16 vCPUs (AMD EPYC).", "r²SCAN+rVV10 relaxation of a slab in our DFT code, 5 runs (30 to 62 atoms): 25 to 252 s each on 16 vCPUs (AMD EPYC, Intel Xeon).", "r²SCAN+rVV10 single point of a slab in our DFT code, 5 runs (30 to 62 atoms): 46 to 226 s each on 16 vCPUs (AMD EPYC)."]}